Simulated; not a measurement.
{"series": "Wet etching by H₂PO₄⁻, with 3 further water molecules: Si–OSi(OH)₃, with OH or F on the centre", "what_changes": "the number of F groups on the centre", "about": "These values are gathered from the members' own records, and the series may have further members that aren't given here. A pair of members is compared in the methods that have both. The methods disagree on it if two put it in opposite orders, each by more than any stated margin, and it's otherwise too close to tell if one is within that margin. Signs are counted likewise. A percentage is null where the mean size is within the margin. Agreement between methods doesn't show that they're right.", "quantities": [{"quantity": "the free-energy barrier at 25 °C, in kJ/mol, as the largest rise from the separate reactants, their complex or an intermediate", "methods_and_checks": ["Each cluster is a free molecule, whose name gives the bond that breaks after a dash, or as atoms 1 and 2 of its SMILES, and one step's rate isn't a film's etch rate. The functionals' values are def2-TZVPD single points by PySCF 2.15.1, in SMD water unless another continuum is named, on B3LYP-D4's structures, which a learned potential proposed, and with B3LYP-D4's vibrations. Any CCSD(T) is Psi4 1.11's DLPNO, with MP2's correction to the basis limit and ωB97M-V's solvation. The separate reactants are the cluster alone, and the etchant with its waters, each at 1 mol/L but for water, which is pure. Every method's barrier is along the path whose top is the lowest found by ωB97M-V, though it may start from a minimum beside that path, and every method's highest free energy is on that same path, which needn't be the lowest by the other methods. These calculations missed their check against measurements. ωB97M-V's barriers are 13 kJ/mol (17%) off on average for molecules in water, and order 49 of 53 clearly different pairs rightly, but its differences are about as far off as the measured ones are large. Against films' etch rates it's 27 kJ/mol (30%) off for Si, Ge and their compounds, and 44 (54%) too low for metals' oxides. It orders only 24 of 35 clear pairs of films rightly, and wrongly makes nitride faster than silica in dilute HF, and Ge slower than Si in H₂O₂."], "members": [{"member": "Si(OH)₃–OSi(OH)₃", "note": "Associative.", "ωB97M-V": 65.9, "PBE0-D3(BJ)": 68.6, "r²SCAN-D4": 64.6, "LC-ωPBE-D3(BJ)": 64.7, "ωB97M-V in C-PCM": 67.9}, {"member": "Si(OH)₂F–OSi(OH)₃", "note": "Associative.", "ωB97M-V": 50.3, "PBE0-D3(BJ)": 56.1, "r²SCAN-D4": 54.2, "LC-ωPBE-D3(BJ)": 48.7, "ωB97M-V in C-PCM": 56.5}, {"member": "SiF₃–OSi(OH)₃", "note": "Associative.", "ωB97M-V": 35.1, "PBE0-D3(BJ)": 41.5, "r²SCAN-D4": 36.3, "LC-ωPBE-D3(BJ)": 36.9, "ωB97M-V in C-PCM": 40.9}], "agreement": {"margin": 4.0, "all methods": {"on_each_member's_sign": {"agree": 3, "disagree": 0}, "on_each_pair's_order": {"agree": 3, "disagree": 0}}, "PBE0-D3(BJ) against ωB97M-V": {"on_each_member's_sign": {"agree": 3, "disagree": 0}, "on_each_pair's_order": {"agree": 3, "disagree": 0}, "mean_difference": 4.97, "mean_absolute_difference_as_percent_of_the_mean_size": 9.8, "mean_absolute_difference_in_changes_between_members_as_percent_of_their_mean_size": 12.0}, "r²SCAN-D4 against ωB97M-V": {"on_each_member's_sign": {"agree": 3, "disagree": 0}, "on_each_pair's_order": {"agree": 3, "disagree": 0}, "mean_difference": 1.27, "mean_absolute_difference_as_percent_of_the_mean_size": 4.2, "mean_absolute_difference_in_changes_between_members_as_percent_of_their_mean_size": 16.9}, "LC-ωPBE-D3(BJ) against ωB97M-V": {"on_each_member's_sign": {"agree": 3, "disagree": 0}, "on_each_pair's_order": {"agree": 3, "disagree": 0}, "mean_difference": -0.333, "mean_absolute_difference_as_percent_of_the_mean_size": 3.0, "mean_absolute_difference_in_changes_between_members_as_percent_of_their_mean_size": 11.0}, "ωB97M-V in C-PCM against ωB97M-V": {"on_each_member's_sign": {"agree": 3, "disagree": 0}, "on_each_pair's_order": {"agree": 3, "disagree": 0}, "mean_difference": 4.67, "mean_absolute_difference_as_percent_of_the_mean_size": 9.3, "mean_absolute_difference_in_changes_between_members_as_percent_of_their_mean_size": 13.6}}}, {"quantity": "the path's highest free energy above the separate reactants at 25 °C, in kJ/mol", "methods_and_checks": ["Each cluster is a free molecule, whose name gives the bond that breaks after a dash, or as atoms 1 and 2 of its SMILES, and one step's rate isn't a film's etch rate. The functionals' values are def2-TZVPD single points by PySCF 2.15.1, in SMD water unless another continuum is named, on B3LYP-D4's structures, which a learned potential proposed, and with B3LYP-D4's vibrations. Any CCSD(T) is Psi4 1.11's DLPNO, with MP2's correction to the basis limit and ωB97M-V's solvation. The separate reactants are the cluster alone, and the etchant with its waters, each at 1 mol/L but for water, which is pure. Every method's barrier is along the path whose top is the lowest found by ωB97M-V, though it may start from a minimum beside that path, and every method's highest free energy is on that same path, which needn't be the lowest by the other methods. These calculations missed their check against measurements. ωB97M-V's barriers are 13 kJ/mol (17%) off on average for molecules in water, and order 49 of 53 clearly different pairs rightly, but its differences are about as far off as the measured ones are large. Against films' etch rates it's 27 kJ/mol (30%) off for Si, Ge and their compounds, and 44 (54%) too low for metals' oxides. It orders only 24 of 35 clear pairs of films rightly, and wrongly makes nitride faster than silica in dilute HF, and Ge slower than Si in H₂O₂."], "members": [{"member": "Si(OH)₃–OSi(OH)₃", "ωB97M-V": 55.5, "PBE0-D3(BJ)": 49.3, "r²SCAN-D4": 44.0, "LC-ωPBE-D3(BJ)": 53.1, "ωB97M-V in C-PCM": 46.5}, {"member": "Si(OH)₂F–OSi(OH)₃", "ωB97M-V": 32.7, "PBE0-D3(BJ)": 29.2, "r²SCAN-D4": 23.5, "LC-ωPBE-D3(BJ)": 30.3, "ωB97M-V in C-PCM": 28.0}, {"member": "SiF₃–OSi(OH)₃", "ωB97M-V": 4.6, "PBE0-D3(BJ)": 12.9, "r²SCAN-D4": 3.5, "LC-ωPBE-D3(BJ)": 5.2, "ωB97M-V in C-PCM": 4.6}], "agreement": {"margin": 4.0, "all methods": {"on_each_member's_sign": {"agree": 2, "disagree": 0, "too_close_to_tell": 1}, "on_each_pair's_order": {"agree": 3, "disagree": 0}}, "PBE0-D3(BJ) against ωB97M-V": {"on_each_member's_sign": {"agree": 3, "disagree": 0}, "on_each_pair's_order": {"agree": 3, "disagree": 0}, "mean_difference": -0.467, "mean_absolute_difference_as_percent_of_the_mean_size": 19.4, "mean_absolute_difference_in_changes_between_members_as_percent_of_their_mean_size": 28.5}, "r²SCAN-D4 against ωB97M-V": {"on_each_member's_sign": {"agree": 2, "disagree": 0, "too_close_to_tell": 1}, "on_each_pair's_order": {"agree": 3, "disagree": 0}, "mean_difference": -7.27, "mean_absolute_difference_as_percent_of_the_mean_size": 23.5, "mean_absolute_difference_in_changes_between_members_as_percent_of_their_mean_size": 20.4}, "LC-ωPBE-D3(BJ) against ωB97M-V": {"on_each_member's_sign": {"agree": 3, "disagree": 0}, "on_each_pair's_order": {"agree": 3, "disagree": 0}, "mean_difference": -1.4, "mean_absolute_difference_as_percent_of_the_mean_size": 5.8, "mean_absolute_difference_in_changes_between_members_as_percent_of_their_mean_size": 5.9}, "ωB97M-V in C-PCM against ωB97M-V": {"on_each_member's_sign": {"agree": 3, "disagree": 0}, "on_each_pair's_order": {"agree": 3, "disagree": 0}, "mean_difference": -4.57, "mean_absolute_difference_as_percent_of_the_mean_size": 14.8, "mean_absolute_difference_in_changes_between_members_as_percent_of_their_mean_size": 17.7}}}]}